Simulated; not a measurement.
{"material": "amorphous Si₄₃Al₃₀Y₂₇ oxynitride with 15% N", "family": "silicate, aluminate and oxynitride glasses", "design": {"Al": 30, "Mg": 0, "Sr": 0, "La": 0, "Y": 27, "Sc": 0, "Ta": 0, "Ti": 0, "nitrogen": 15}, "nominal_atomic_percent": {"Si": 16.57, "Al": 11.56, "Y": 10.4, "O": 52.25, "N": 9.22}, "method": "One small cell of this glass, which a learned potential quenched from the melt. r²SCAN in the DFT code relaxed the atoms without spin, in a cell whose volume the potential had set, and HSE06 was run on the result. A gap lies between a cell's highest filled and lowest empty levels at Γ, so tail and defect states count. The formation energy is from the elements' crystals and O₂ and N₂ molecules, with no correction. The quench is many orders of magnitude faster than any real melt's, and the glass has no hydrogen or pores, so a deposited film may be denser or lighter. This composition may crystallise, unmix or lose nitrogen when it is really melted.", "check_against_measurements": "None of these values has been checked against measurements.", "atoms_in_the_cell": {"Al": 9, "N": 7, "O": 41, "Si": 13, "Y": 8}, "shows_crystalline_order": false, "formation_energy_ev_per_atom": -2.92, "r2scan_gap_ev": 3.867, "hse06_gap_ev": 4.787, "relaxation": {"converged": true, "steps": 5, "energy_change_ev": -0.089, "largest_force_left_ev_per_angstrom": 0.052}, "structure_from_the_learned_potential": {"cubic_cell_side_angstrom": 10.018, "positions_angstrom": {"Al": [[9.661, 3.491, 4.206], [6.877, 3.24, 5.092], [0.068, 2.848, 1.402], [6.644, 0.446, 2.982], [1.829, 5.039, 2.823], [6.977, 3.034, 2.35], [3.796, 1.265, 9.296], [1.413, 0.277, 0.341], [0.987, 5.375, 6.12]], "N": [[6.029, 3.275, 6.779], [4.481, 2.893, 2.255], [9.712, 0.535, 7.455], [1.713, 3.302, 2.127], [2.623, 0.817, 3.4], [3.7, 5.45, 2.908], [3.402, 8.691, 5.075]], "O": [[6.626, 0.609, 6.241], [6.855, 5.804, 6.346], [0.233, 1.857, 4.399], [1.168, 6.263, 1.758], [7.881, 8.146, 6.217], [6.941, 1.525, 8.729], [1.68, 8.625, 7.25], [2.941, 1.065, 0.904], [9.543, 6.255, 6.633], [6.188, 4.203, 3.718], [1.126, 8.576, 0.286], [4.329, 7.934, 7.305], [4.475, 1.233, 7.571], [2.427, 6.319, 6.278], [6.888, 1.146, 1.361], [3.753, 3.053, 9.161], [5.5, 6.753, 1.352], [3.159, 6.653, 0.006], [5.141, 9.957, 3.634], [8.381, 6.301, 4.205], [5.42, 5.483, 8.603], [0.851, 4.811, 4.377], [7.794, 4.504, 8.426], [8.195, 6.266, 0.462], [7.398, 8.962, 9.676], [3.577, 8.261, 2.42], [2.135, 0.668, 8.707], [3.825, 3.581, 4.905], [0.629, 6.452, 9.103], [0.085, 1.236, 0.782], [0.63, 9.432, 4.767], [7.06, 1.909, 3.86], [2.092, 1.13, 6.137], [6.809, 4.043, 0.875], [5.663, 7.213, 3.814], [1.155, 3.845, 7.019], [7.733, 9.194, 3.415], [8.815, 3.384, 2.615], [8.555, 3.447, 5.607], [9.393, 3.74, 0.018], [5.071, 0.011, 9.786]], "Si": [[2.949, 2.1, 2.224], [6.681, 0.385, 9.911], [1.438, 0.782, 4.599], [1.328, 0.215, 7.322], [8.205, 6.585, 5.761], [4.5, 4.034, 3.533], [3.589, 9.422, 3.607], [8.074, 4.726, 0.047], [1.552, 6.934, 0.32], [2.908, 7.851, 6.418], [4.519, 6.929, 2.694], [6.42, 4.777, 7.545], [6.028, 1.643, 7.336]], "Y": [[4.414, 4.591, 0.477], [5.639, 8.624, 5.566], [8.698, 0.128, 5.323], [3.261, 3.096, 6.885], [9.411, 2.854, 7.824], [9.36, 7.992, 8.504], [7.563, 7.173, 2.463], [4.989, 7.699, 9.366]]}}, "structure_relaxed_by_dft": {"cubic_cell_side_angstrom": 10.018, "positions_angstrom": {"Al": [[9.675, 3.482, 4.209], [6.872, 3.237, 5.096], [0.081, 2.866, 1.395], [6.623, 0.446, 2.986], [1.831, 5.054, 2.823], [6.979, 3.04, 2.346], [3.787, 1.277, 9.291], [1.401, 0.296, 0.332], [0.996, 5.371, 6.124]], "N": [[6.018, 3.276, 6.779], [4.499, 2.877, 2.26], [9.713, 0.517, 7.458], [1.727, 3.321, 2.112], [2.612, 0.816, 3.385], [3.706, 5.437, 2.892], [3.414, 8.679, 5.076]], "O": [[6.651, 0.639, 6.234], [6.862, 5.8, 6.369], [0.235, 1.847, 4.407], [1.17, 6.267, 1.748], [7.911, 8.136, 6.26], [6.921, 1.525, 8.739], [1.69, 8.635, 7.252], [2.924, 1.089, 0.891], [9.546, 6.234, 6.641], [6.189, 4.211, 3.719], [1.133, 8.594, 0.295], [4.338, 7.927, 7.308], [4.482, 1.212, 7.569], [2.434, 6.314, 6.281], [6.892, 1.13, 1.36], [3.756, 3.061, 9.143], [5.504, 6.759, 1.361], [3.142, 6.653, 0.0], [5.123, 9.953, 3.633], [8.379, 6.31, 4.228], [5.414, 5.48, 8.606], [0.856, 4.81, 4.381], [7.79, 4.484, 8.43], [8.186, 6.269, 0.457], [7.382, 8.966, 9.663], [3.572, 8.247, 2.426], [2.125, 0.701, 8.694], [3.842, 3.573, 4.905], [0.627, 6.48, 9.111], [0.078, 1.264, 0.759], [0.639, 9.419, 4.761], [7.058, 1.913, 3.849], [2.088, 1.134, 6.125], [6.811, 4.036, 0.869], [5.67, 7.208, 3.82], [1.151, 3.83, 7.02], [7.697, 9.189, 3.438], [8.825, 3.385, 2.614], [8.551, 3.437, 5.602], [9.4, 3.76, 0.017], [5.05, 0.014, 9.798]], "Si": [[2.948, 2.108, 2.219], [6.661, 0.378, 9.913], [1.435, 0.775, 4.59], [1.33, 0.221, 7.311], [8.211, 6.583, 5.782], [4.509, 4.031, 3.529], [3.575, 9.415, 3.601], [8.076, 4.732, 0.044], [1.546, 6.955, 0.324], [2.916, 7.847, 6.425], [4.524, 6.924, 2.698], [6.42, 4.773, 7.559], [6.027, 1.638, 7.337]], "Y": [[4.391, 4.585, 0.487], [5.64, 8.643, 5.548], [8.727, 0.1, 5.3], [3.261, 3.072, 6.873], [9.42, 2.834, 7.84], [9.372, 8.012, 8.477], [7.565, 7.169, 2.48], [4.977, 7.689, 9.38]]}}, "run_times": ["a learned potential's quench at 7 K/ps in LAMMPS, 4 melts to a run, 4 runs (400 to 402 atoms): 3,438 to 3,608 s each on 4 vCPUs (AMD EPYC).", "a learned potential's quench of 6 small cells in LAMMPS (78 atoms): 259 s on 4 vCPUs (AMD EPYC).", "r²SCAN relaxation, 6 runs (78 to 80 atoms): 20 to 69 s each on 16 vCPUs (AMD EPYC, Intel Xeon).", "r²SCAN single point, 6 runs (78 to 80 atoms): 6 to 15 s each on 16 vCPUs (AMD EPYC, Intel Xeon).", "HSE06 single point, 6 runs (78 to 80 atoms): 12 to 22 s each on 16 vCPUs (AMD EPYC, Intel Xeon)."]}